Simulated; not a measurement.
{"title": "F dissolved in Nb₄N₃, between its sites and at its vacancies", "series": ["F in conducting nitrides, at vacancies", "F in conducting nitrides, between the sites", "Light impurities in Nb₄N₃, at N vacancies", "Light impurities in Nb₄N₃, at Nb vacancies", "Light impurities in Nb₄N₃, between the sites"], "method": "Plane-wave PAW DFT in VASP 6.6.1, in a neutral periodic cell of the ideal crystal, of fixed size, with no spin–orbit coupling. The supercells have no spin, though PBEsol tested the guest's main structures for a moment. The learned potentials PET-OMat-S 1.0 and PET-MAD-S 1.6 proposed structures and shaped the optimiser's steps, and give none of the values. r²SCAN relaxed them with quicker settings: a coarse 2×2×2 k-mesh, a smearing of 0.2 eV, a cutoff of 400 eV, and softer PAW datasets, some with fewer semicore shells. Those also gave the guest's force constants, by central differences with the host held still. Its final energies are single points at 500 eV, with the recommended or harder datasets, on a 5×5×5 mesh in the coarse mesh's density (Harris's energy), extrapolated from a smearing of 0.1 eV to none. For those each structure was given any symmetry that it had within 0.1 Å, and stretched to those datasets' lattice, which was relaxed at 800 eV. r²SCAN+rVV10, PBEsol and RPBE gave single points at those structures on the coarse mesh, stretched to each one's own lattice (for r²SCAN+rVV10 only to first order, by the pressure), and take r²SCAN's correction for the mesh and its force constants. Each relaxed its own gases and elements.", "search": "Each potential relaxed the guest from starts all over the crystal and within 2.8 Å of each vacancy, and shook the lowest forms. Forms with a neighbour of another element in the vacancy, and the guest at that neighbour's site, were also sought. r²SCAN screened the unlike low ones by single points, and relaxed the likeliest. A lower form can be missed, and the guest meets no other defect or guest. Twenty random cases were searched again, harder and from another seed but with the same potentials. They gave no lower interstitial, and one trap that was 0.04 eV lower. ", "definitions": "A solution energy is that of putting one guest atom in the crystal, in the lowest form found, and is positive where that costs energy. It's static unless it has the zero-point energies, of the guest and the gas alone. At a vacancy the guest may take the empty site or lie beside it, and the removed atom joins its own pure element (N₂ gas; body-centred cubic Nb), so those energies are lower in a crystal that is poor in that element, and the sites are not for one equilibrium. A binding energy is that gained when an interstitial guest meets a vacancy that is already there. A solubility is the guests per host atom in equilibrium with 1 bar of each named gas, for an ideal gas and guests that don't meet. Above about −2 it only says how far the guest's activity must fall for the solution to be dilute, and any compound that the guest forms with the host would cap it. Values at a temperature count the guest's own harmonic vibrations and its equivalent places, but not the host's vibrations, expansion, melting or changes of phase, which can be worth a decade or two. A relaxation volume is the defect's swelling of the crystal at a fixed shape: the rise in the cell's pressure times its volume, over the bulk modulus for an even scaling of the perfect crystal. A free crystal's can differ much where the crystal is anisotropic or its atoms shift under pressure, and a small one even in sign. The strain energy is roughly what the even swelling would release, and hasn't been taken off.", "known_errors": "We found no sound measurement for this sort of guest and host, so these values are unchecked. In tests, a still finer mesh moved solution and binding energies by up to 0.07 eV (6%) in eight cases, harder datasets at 600 eV by up to 0.04 eV (1%) in six, and a self-consistent density moved five solution energies by up to 0.03 eV (1%). Seventeen metals' vacancies were within 3% of a second program's. The fine mesh's own correction can be 0.6 eV (20 to 60%), so the other methods, which borrow it, aren't wholly independent. The cell's size wasn't tested. Relaxation volumes come from the coarse mesh, and were up to 12% off for five interstitials, and probably about 20% for copper's vacancy, though one doubtful test gave 50%.", "doubts": ["Some of these results are doubtful; see the notes after them."], "host": {"name": "Nb₄N₃", "structure": "Nb₄N₃ type, which is rock salt with ordered vacancies on a quarter of the nitrogen sites", "space_group": "I4/mmm (139)", "r²SCAN lattice constants, Å": [4.394, 4.394, 8.611], "r²SCAN bulk modulus, under a uniform stretch with no relaxation, GPa": 301, "supercell": "112 sites, about 12 Å or more from their images", "formation energy, eV per atom": {"r²SCAN": -1.14, "r²SCAN+rVV10": -1.21, "PBEsol": -1.19, "RPBE": -0.85}, "r²SCAN mean Bader charges, e": {"Nb": 1.34, "N": -1.79}}, "forms": {"as an interstitial": {"solution energy, eV": {"from F₂ gas": {"static": {"r²SCAN": -1.15, "r²SCAN+rVV10": -1.19, "PBEsol": -0.99, "RPBE": -0.66}, "with zero-point energies": {"r²SCAN": -1.14, "r²SCAN+rVV10": -1.18, "PBEsol": -0.98, "RPBE": -0.65}}, "from HF, leaving H₂": {"static": {"r²SCAN": 1.67, "r²SCAN+rVV10": 1.63, "PBEsol": 1.81, "RPBE": 2.04}, "with zero-point energies": {"r²SCAN": 1.6, "r²SCAN+rVV10": 1.56, "PBEsol": 1.74, "RPBE": 1.97}}}, "agreement": "r²SCAN, r²SCAN+rVV10, PBEsol and RPBE put the static solution energy from F₂ gas from -1.19 to -0.66 eV, a spread of 46% of r²SCAN's value.", "log₁₀ of the solubility in this form": {"under F₂": {"100 °C": {"r²SCAN": 11.5, "r²SCAN+rVV10": 12.0, "PBEsol": 9.3, "RPBE": 4.8}, "400 °C": {"r²SCAN": 4.7, "r²SCAN+rVV10": 5.0, "PBEsol": 3.4, "RPBE": 0.9}, "800 °C": {"r²SCAN": 1.6, "r²SCAN+rVV10": 1.8, "PBEsol": 0.8, "RPBE": -0.8}}, "under HF and H₂": {"100 °C": {"r²SCAN": -25.9, "r²SCAN+rVV10": -25.4, "PBEsol": -27.8, "RPBE": -31.0}, "400 °C": {"r²SCAN": -16.2, "r²SCAN+rVV10": -15.9, "PBEsol": -17.3, "RPBE": -19.0}, "800 °C": {"r²SCAN": -11.6, "r²SCAN+rVV10": -11.4, "PBEsol": -12.3, "RPBE": -13.4}}}, "r²SCAN's lowest form": {"form": "The guest is on a site of N, 0.11 Å from its centre. An atom of N (2.9 Å from the guest) lies off the sites, or shares one.", "guest's nearest atoms' distances, Å": {"Nb": [2.35, 2.38, 2.42, 2.42, 2.44, 2.5], "N": [2.93, 2.97, 2.97, 3.01, 3.04, 3.04]}, "guest's Bader charge, e": -0.89, "guest's Bader volume, Å³": 9.6, "quanta of the guest's vibrations, meV": [24, 28, 36], "relaxation volume, Å³": 8.6, "strain energy of the fixed cell, eV": 0.05, "atoms around the guest (x y z from it, Å)": "Nb -0.18 0.00 2.34; Nb -0.12 0.00 -2.37; Nb -0.10 2.41 -0.17; Nb -0.10 -2.41 -0.17; Nb 2.44 0.00 -0.04; Nb -2.50 0.00 0.11; N 2.08 0.00 2.05; N 2.06 -2.15 -0.05; N 2.06 2.15 -0.05; N 2.05 0.00 -2.21; N -0.11 -2.19 2.10; N -0.11 2.19 2.10; N -2.27 2.17 -0.03; N -2.27 -2.17 -0.03; N -2.29 0.00 -2.16"}, "other low forms": [{"static energy over that form, eV": {"r²SCAN": 0.14, "r²SCAN+rVV10": 0.15, "PBEsol": 0.34, "RPBE": 0.26}, "in r²SCAN": {"form": "The guest lies 2.07 Å from the nearest site, which is one of Nb.", "guest's nearest atoms' distances, Å": {"Nb": [2.42, 2.42, 2.46, 2.46, 2.46, 2.46], "N": [3.05, 3.05, 3.05, 3.05, 3.05, 3.05, 3.05, 3.05, 3.1, 3.1, 3.1, 3.1]}, "guest's Bader charge, e": -0.87, "guest's Bader volume, Å³": 10.0, "quanta of the guest's vibrations, meV": [20, 20, 27], "relaxation volume, Å³": 7.3, "strain energy of the fixed cell, eV": 0.04, "atoms around the guest (x y z from it, Å)": "Nb 0.00 0.00 2.42; Nb 0.00 0.00 -2.42; Nb 2.46 0.00 0.00; Nb 0.00 -2.46 0.00; Nb 0.00 2.46 0.00; Nb -2.46 0.00 0.00; N 2.18 0.00 -2.13; N 0.00 2.18 2.13; N 0.00 -2.18 -2.13; N -2.18 0.00 2.13; N 2.18 0.00 2.13; N 0.00 -2.18 2.13; N 0.00 2.18 -2.13; N -2.18 0.00 -2.13; N 2.20 2.20 0.00; N -2.20 -2.20 0.00; N 2.20 -2.20 0.00; N -2.20 2.20 0.00"}}, {"static energy over that form, eV": {"r²SCAN": 0.21, "r²SCAN+rVV10": 0.18, "PBEsol": 0.24, "RPBE": 0.29}, "in r²SCAN": {"form": "The guest lies 1.9 Å from the nearest site, which is one of Nb.", "guest's nearest atoms' distances, Å": {"Nb": [2.21, 2.21, 2.37, 2.37, 2.72, 2.72], "N": [2.66, 2.83, 2.83, 2.83, 2.83]}, "guest's Bader charge, e": -0.87, "guest's Bader volume, Å³": 9.1, "quanta of the guest's vibrations, meV": [28, 36, 37], "relaxation volume, Å³": 6.9, "strain energy of the fixed cell, eV": 0.03, "atoms around the guest (x y z from it, Å)": "Nb 0.33 2.19 0.00; Nb -2.19 -0.33 0.00; Nb 0.41 -0.41 2.30; Nb 0.41 -0.41 -2.30; N -1.88 1.88 0.00; Nb 2.69 -0.40 0.00; Nb 0.40 -2.69 0.00; N 0.33 1.82 2.14; N -1.82 -0.33 2.14; N 0.33 1.82 -2.14; N -1.82 -0.33 -2.14; N 2.53 1.84 0.00; N -1.84 -2.53 0.00; N 2.60 -0.34 -2.14; N 0.34 -2.60 -2.14; N 2.60 -0.34 2.14; N 0.34 -2.60 2.14; Nb -1.87 1.87 -2.27; Nb -1.87 1.87 2.27"}}]}, "at the N vacancy": {"site": "N has 2 kinds of site, and its lowest vacancy found is on the Wyckoff site 4d with or without the guest.", "lone vacancy's formation energy, eV": {"r²SCAN": 2.46, "r²SCAN+rVV10": 2.64, "PBEsol": 2.58, "RPBE": 1.76}, "solution energy, with the making of the vacancy, eV": {"from F₂ gas": {"static": {"r²SCAN": 0.35, "r²SCAN+rVV10": 0.46, "PBEsol": 0.62, "RPBE": 0.25}, "with zero-point energies": {"r²SCAN": 0.37, "r²SCAN+rVV10": 0.48, "PBEsol": 0.64, "RPBE": 0.27}}, "from HF, leaving H₂": {"static": {"r²SCAN": 3.18, "r²SCAN+rVV10": 3.28, "PBEsol": 3.42, "RPBE": 2.95}, "with zero-point energies": {"r²SCAN": 3.11, "r²SCAN+rVV10": 3.22, "PBEsol": 3.35, "RPBE": 2.89}}}, "binding energy, eV": {"static": {"r²SCAN": 0.96, "r²SCAN+rVV10": 0.98, "PBEsol": 0.97, "RPBE": 0.85}, "with zero-point energies": {"r²SCAN": 0.95, "r²SCAN+rVV10": 0.98, "PBEsol": 0.97, "RPBE": 0.85}}, "agreement": "r²SCAN, r²SCAN+rVV10, PBEsol and RPBE put the static binding energy from 0.85 to 0.98 eV, a spread of 14% of r²SCAN's value.", "log₁₀ of the vacancies per host atom that would trap half of the guests": {"100 °C": {"r²SCAN": -12.8, "r²SCAN+rVV10": -13.1, "PBEsol": -13.0, "RPBE": -11.3}, "400 °C": {"r²SCAN": -7.0, "r²SCAN+rVV10": -7.2, "PBEsol": -7.1, "RPBE": -6.2}, "800 °C": {"r²SCAN": -4.3, "r²SCAN+rVV10": -4.4, "PBEsol": -4.4, "RPBE": -3.8}}, "in r²SCAN": {"form": "The guest is on a site of N, 0.0 Å from its centre.", "guest's nearest atoms' distances, Å": {"Nb": [2.33, 2.33, 2.41, 2.41, 2.41, 2.41]}, "guest's Bader charge, e": -0.9, "guest's Bader volume, Å³": 9.3, "quanta of the guest's vibrations, meV": [29, 29, 38], "relaxation volume, Å³": 5.0, "strain energy of the fixed cell, eV": 0.02, "atoms around the guest (x y z from it, Å)": "Nb 0.00 0.00 2.33; Nb 0.00 0.00 -2.33; Nb 2.41 0.00 -0.12; Nb 0.00 -2.41 0.12; Nb -2.41 0.00 -0.12; Nb 0.00 2.41 0.12; N 0.00 -2.19 -2.14; N -2.19 0.00 2.14; N 2.19 0.00 2.14; N 0.00 2.19 -2.14; N -2.17 -2.17 0.00; N 2.17 2.17 0.00; N 2.17 -2.17 0.00; N -2.17 2.17 0.00"}}, "at the Nb vacancy": {"site": "Nb has 2 kinds of site, and its lowest vacancy found is on the Wyckoff site 4e with or without the guest.", "lone vacancy's formation energy, eV": {"r²SCAN": 1.65, "r²SCAN+rVV10": 1.87, "PBEsol": 2.04, "RPBE": 1.31}, "solution energy, with the making of the vacancy, eV": {"from F₂ gas": {"static": {"r²SCAN": -1.59, "r²SCAN+rVV10": -1.44, "PBEsol": -0.7, "RPBE": -1.16}, "with zero-point energies": {"r²SCAN": -1.58, "r²SCAN+rVV10": -1.44, "PBEsol": -0.69, "RPBE": -1.15}}, "from HF, leaving H₂": {"static": {"r²SCAN": 1.23, "r²SCAN+rVV10": 1.38, "PBEsol": 2.1, "RPBE": 1.53}, "with zero-point energies": {"r²SCAN": 1.16, "r²SCAN+rVV10": 1.3, "PBEsol": 2.03, "RPBE": 1.47}}}, "binding energy, eV": {"static": {"r²SCAN": 2.09, "r²SCAN+rVV10": 2.12, "PBEsol": 1.75, "RPBE": 1.81}, "with zero-point energies": {"r²SCAN": 2.09, "r²SCAN+rVV10": 2.13, "PBEsol": 1.75, "RPBE": 1.81}}, "agreement": "r²SCAN, r²SCAN+rVV10, PBEsol and RPBE put the static binding energy from 1.75 to 2.12 eV, a spread of 18% of r²SCAN's value.", "log₁₀ of the vacancies per host atom that would trap half of the guests": {"100 °C": {"r²SCAN": -28.2, "r²SCAN+rVV10": -28.7, "PBEsol": -23.6, "RPBE": -24.5}, "400 °C": {"r²SCAN": -15.6, "r²SCAN+rVV10": -15.9, "PBEsol": -13.1, "RPBE": -13.6}, "800 °C": {"r²SCAN": -9.8, "r²SCAN+rVV10": -9.9, "PBEsol": -8.2, "RPBE": -8.5}}, "in r²SCAN": {"form": "The guest lies 2.06 Å from the nearest site, which is one of Nb. Site with no atom of its own within 0.7 Å: Nb (2.1 Å from the guest).", "guest's nearest atoms' distances, Å": {"Nb": [2.4, 2.43, 2.43, 2.43, 2.43], "N": [3.02, 3.02, 3.02, 3.02, 3.11, 3.11, 3.11, 3.11, 3.12, 3.12, 3.12, 3.12]}, "guest's Bader charge, e": -0.84, "guest's Bader volume, Å³": 11.0, "quanta of the guest's vibrations, meV": [27, 28, 28], "relaxation volume, Å³": 1.0, "strain energy of the fixed cell, eV": 0.0, "atoms around the guest (x y z from it, Å)": "Nb 0.00 0.00 -2.40; Nb 0.00 -2.43 0.08; Nb 2.43 0.00 0.08; Nb -2.43 0.00 0.08; Nb 0.00 2.43 0.08; N 0.00 -2.17 -2.10; N 2.17 0.00 -2.10; N -2.17 0.00 -2.10; N 0.00 2.17 -2.10; N -2.20 -2.20 -0.01; N 2.20 2.20 -0.01; N 2.20 -2.20 -0.01; N -2.20 2.20 -0.01; N 0.00 2.22 2.19; N -2.22 0.00 2.19; N 2.22 0.00 2.19; N 0.00 -2.22 2.19"}}}, "notes_on_the_results": {"doubts": ["This crystal has empty places, and in the lowest interstitial at least one of its atoms has left its own site, which may take a high barrier."]}, "run_times": ["a perfect crystal, relaxed in r²SCAN in VASP, 3 runs (1 to 7 atoms): 56 to 2,608 s each on 32 vCPUs (AMD EPYC, Intel Xeon).", "a perfect crystal, relaxed in PBEsol in VASP, 2 runs (1 to 7 atoms): 43 to 1,751 s each on 32 vCPUs (AMD EPYC).", "a perfect crystal, relaxed in RPBE in VASP, 2 runs (1 to 7 atoms): 41 to 1,654 s each on 32 vCPUs (AMD EPYC, Intel Xeon).", "a perfect crystal, relaxed in r²SCAN+rVV10 in VASP, 2 runs (1 to 7 atoms): 102 to 1,977 s each on 32 vCPUs (AMD EPYC).", "a reference gas, relaxed in r²SCAN in VASP, with its vibrations, 4 runs (2 atoms): 197 to 355 s each on 16 vCPUs (AMD EPYC, Intel Xeon).", "a reference gas, relaxed in PBEsol in VASP, with its vibrations, 4 runs (2 atoms): 131 to 195 s each on 16 vCPUs (AMD EPYC, Intel Xeon).", "a reference gas, relaxed in RPBE in VASP, with its vibrations, 4 runs (2 atoms): 90 to 185 s each on 16 vCPUs (AMD EPYC).", "a reference gas, relaxed in r²SCAN+rVV10 in VASP, with its vibrations, 4 runs (2 atoms): 550 to 1,448 s each on 16 vCPUs (AMD EPYC).", "single points in r²SCAN and r²SCAN+rVV10 in VASP, with Bader charges by critic2, and r²SCAN's levels on the fine mesh, 10 runs (111 to 113 atoms): 3,075 to 14,005 s each on 32 vCPUs (AMD EPYC, Intel Xeon).", "a PBEsol single point in VASP, on the coarse mesh, 10 runs (111 to 113 atoms): 827 to 1,305 s each on 16 vCPUs (AMD EPYC, Intel Xeon).", "a RPBE single point in VASP, on the coarse mesh, 10 runs (111 to 113 atoms): 964 to 1,610 s each on 16 vCPUs (AMD EPYC).", "a search for forms and paths with the learned potential PET-OMat-S 1.0, which only proposes structures (113 atoms): 1,625 s on 8 vCPUs (Intel Xeon).", "a search for forms and paths with the learned potential PET-MAD-S 1.6, which only proposes structures (113 atoms): 2,808 s on 8 vCPUs (AMD EPYC).", "the choice of the next runs, with any further paths from the learned potential PET-OMat-S 1.0, 11 runs: 2 to 114 s each on 4 vCPUs (AMD EPYC, Intel Xeon).", "a r²SCAN single point in VASP, to screen a proposed structure, 88 runs (111 to 113 atoms): 491 to 1,751 s each on 16 vCPUs (AMD EPYC, Intel Xeon).", "a r²SCAN relaxation in VASP, with the guest's force constants, 6 runs (112 to 113 atoms): 3,071 to 8,084 s each on 32 vCPUs (AMD EPYC).", "a r²SCAN search for a saddle in VASP, with the guest's force constants and a descent to its ends, 7 runs (113 atoms): 6,793 to 23,645 s each on 32 vCPUs (AMD EPYC, Intel Xeon).", "PBEsol single points in VASP, with and without spin, 4 runs (112 to 113 atoms): 1,707 to 2,493 s each on 16 vCPUs (AMD EPYC, Intel Xeon).", "a search for single sites' forms with the learned potential PET-MAD-S 1.6, which only proposes structures, 2 runs (111 atoms): 788 to 935 s each on 4 vCPUs (AMD EPYC).", "a search for single sites' forms with the learned potential PET-OMat-S 1.0, which only proposes structures, 2 runs (111 atoms): 442 to 604 s each on 4 vCPUs (AMD EPYC).", "a r²SCAN relaxation in VASP, 4 runs (111 atoms): 1,963 to 5,336 s each on 32 vCPUs (AMD EPYC, Intel Xeon).", "a search for the guest's forms at a vacancy with the learned potential PET-OMat-S 1.0, which only proposes structures, 4 runs (112 atoms): 276 to 425 s each on 8 vCPUs (AMD EPYC).", "a search for the guest's forms at a vacancy with the learned potential PET-MAD-S 1.6, which only proposes structures, 2 runs (112 atoms): 354 to 374 s each on 8 vCPUs (Intel Xeon)."]}